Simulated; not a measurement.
{"film": "amorphous In–Ga–Zn oxide (In:Ga:Zn = 4:1:1)", "defect": "one added O", "series": "Added O atoms in amorphous In–Ga–Zn oxide (In:Ga:Zn = 4:1:1), from site to site", "method": "Plane-wave PAW DFT in our DFT code, at the one k-point (¼, ¼, ¼) and at the film's own fixed lattice. r²SCAN found the structures, with the middle of a smooth cutoff at 330 eV in the searches and then at 540 eV. HSE06, DD-PBE0 and HISS are single points at those structures, at 510 eV. DD-PBE0 has 1/ε∞ = 0.257 of exact exchange, by the film's calculated ε∞, and HISS is a double range-separated hybrid. An even number of electrons was relaxed without spin, and then tested for a lower magnetic state in r²SCAN, but in the hybrids only at a peroxide's saddles with a narrow gap. \"HSE06, relaxed\" is no single point, but has each structure converged again in HSE06. At each charge DFT relaxed starting structures about the site. Where a first round of those gave a form of the wanted sort, with an even number of electrons, a learned potential proposed more. The lowest form of that sort was taken, which needn't be the lowest in the cell. Where hops were searched, it then settled, step by step, into any lower minimum that it reaches with its charge kept, either over less than 0.2 eV or, if that minimum is no hop away, by a way no higher than its lowest hop. The film wasn't annealed about it. At −2 the added O is an oxide ion like the rest, and is taken to be the one that is left over when all O are matched to the perfect film's sites by the least movement. At 0 two O are bonded, as a peroxide. The first starts lay within about 3.5 Å of the chosen O, and were followed wherever they relaxed to. The charge −1, which has one hole within 4.2 Å of the added O, was searched from their forms. A single hole counts as trapped if two atoms have at least 0.45 of its spin in r²SCAN, by Hirshfeld's moments. r²SCAN tends to spread a hole, and to distort the film too little about it. It may find none where a hybrid would, and the hybrids' single points may bind one too weakly. That, or a missed form, would make the correlation energy U too low. So a hole was also relaxed in HSE06 directly, with the metals pushed back from one O near the defect, and the spin set there. It began from r²SCAN's lowest minimum, or from the form with no hole, and r²SCAN's starts may include its result. In \"HSE06, relaxed\", levels and comparisons between sites take the lower of the two forms, unless that hole went over 4.2 Å away. Where it's over 0.1 eV the lower, those comparisons leave out the other methods' values that involve this charge, as a film's means always do. They leave out those values in every method where HSE06's hole didn't stay at the defect, and r²SCAN's lies over 0.2 eV above one that spread or went elsewhere. A hop moves the defect by over 1.5 Å, or changes which anions are bonded to each other. It keeps its charge all the way, and in r²SCAN has a barrier back of at least 0.15 eV. Ways on which the charge leaves for a band weren't aimed at, and don't count. An oxide ion often moves by pushing on the next, so any O within 3 Å of it may make that move. But where the spare's own place moves no more than 1.5 Å, it's called a rearrangement, and isn't ranked among the ion's hops. A peroxide's paths were searched without spin, so a lower one on which its two holes part would be missed. A hop's barrier is r²SCAN's highest saddle over the start, with no zero-point energy or correction for images. Where it has several, those within 0.1 eV of that one were tested too, and some lower ones, as where its prefactor is large. So was every saddle at which a peroxide's bond is over 1.6 Å long, or shared with a third O, as the hybrids raise those. Its rate adds the waiting time over any of them that lengthens the wait by a quarter or more in some method. An untested one may still be the slowest. A rate is along that one way, and counts no time in any minimum but the start. A hop's end may fall further. A single hop may be undone, so these aren't the activation energies of diffusion. Climbing-image nudged elastic bands (NEBs) ran towards the likeliest neighbouring minima. A saddle was sought at each hump, and any that converged was relaxed down both sides, until saddles, or NEBs with no hump, joined the two ends, or a few rounds had run. The lowest hops found are given, with each sort of end in turn. Rates are from harmonic transition-state theory with quantum modes and no thermal expansion, times Skodje and Truhlar's tunnelling factor for a parabolic barrier. A prefactor is one saddle's rate divided by exp(−barrier/kT), so it includes the zero-point energy, which the barrier leaves out. Every method's rate has r²SCAN's prefactor, in which any other mode within 15 cm⁻¹ of zero counts as 15. The modes are the whole cell's, at the lower cutoff. Structures and charges are r²SCAN's. A way that was still unjoined after a few rounds of NEBs was dropped, unless those put it under every joined hop, in which case more were run. In, Ga and Zn count as bonded to O, F or N within 2.65, 2.35 and 2.5 Å, and to Cl within 0.35 more. Two anions are bonded within 2.1 Å, or 2.3 with Cl. A metal's count of O leaves out an added O₂. Its bond to O is broken or made if it passes that length by 0.15 Å on both sides.", "film's_making": "The film is modelled by 7 cubic, periodic and stoichiometric cells of 174 atoms, with no surface and no hydrogen of their own. A learned potential cooled each from a melt, at 10 K/ps from 1,900 to 700 K, at no pressure. 1 more of this film's cells was dropped for beginning to crystallise. r²SCAN relaxed the cells to zero pressure, though a cube keeps a shear stress of about 1 GPa, and aged them: it put a vacancy (neutral, and +2) or a proton at each O, or a hydride beside each metal atom, relaxed, undid that and relaxed again, and kept any form that was over 0.04 eV lower with no O–O or metal–metal bond. A wider search can still find lower ones. A sputtered or ALD film isn't made so, and its structure may differ.", "known_errors": "At 14 sites of seven such defects in two compositions, r²SCAN's search was repeated with about twice the starts and paths. Two, of F and Cl in an O's place, found lower starts and hadn't ended. Of the others' 14 lowest barriers, eight stayed within 0.05 eV, and six fell, by 3 to 23%, so a lower hop is often missed. Converged again in cells four times as large, in r²SCAN at the lower cutoff, 13 barriers moved by 0.06 eV (root mean square; 4% of their mean), and one of them by about 20%. Another, which moves 26 atoms, didn't converge there. At the same structures, 94 r²SCAN barriers, none of them O₂'s, differed in VASP by 0.05 eV (root mean square; 4% of their mean), and the oxide ion's by 9%. Against the RPA at the same structures, 131 barriers of F, Cl, N₂ and the oxide ion differed by 8% in r²SCAN, 4% in HSE06, 5% in DD-PBE0 and 14% in HISS (root mean squares, over their mean of 1.3 eV). But 31 of a peroxide were on average 5% under the RPA's in r²SCAN, and 28% over it in HSE06, 33% in DD-PBE0 and 55% in HISS. These defects' prefactors weren't tested, and nor was the harmonic approximation.", "lab_check": "We know of no measured barrier or rate that is surely this defect's, so these values are unchecked.", "cell": {"atoms": "In48 Ga12 Zn12 O102", "side_Å": 13.18, "film's_density_g/cm³": 6.37}, "site": "cell 3, site 166, an O that was chosen at random, apart from its cell's others", "charges": [{"charge": "−2", "start": {"it_is": "an oxide ion", "its_anions": [{"atom": "O", "its_metals_(and_how_many_O_each_has)": "Ga at 1.93 Å (5 O), Zn at 1.99 Å (5 O), In at 2.12 Å (5 O), In at 2.52 Å (6 O)", "Bader_charge_e": -1.3}]}, "other_charges'_lowest_forms,_with_electrons_at_the_conduction_edge": {"0": {"away_Å": 1.6, "over_this_start,_with_that_move_but_no_barrier_eV": {"r²SCAN": 1.7, "HSE06": 2.07, "DD-PBE0": 2.75, "HISS": 3.14}}, "−1": {"away_Å": 0.4, "over_this_start,_with_that_move_but_no_barrier_eV": {"r²SCAN": 0.63, "HSE06": 0.95, "DD-PBE0": 1.29, "HISS": 1.47, "HSE06, relaxed": 0.99}}}, "search": "22 relaxations at neighbouring places, 14 NEBs and 15 saddles, some of which may be the same", "hops": [{"hop": "the spare oxide ion moves on", "the_spare's_place_moves,_whichever_O_takes_it,_by_Å": 3.7, "saddles_on_the_way": 2, "film's_change": {"furthest_move": "O by 2.08 Å", "move_over_0.5_Å": "12 O, 5 In, 1 Zn and 1 Ga", "bonds_broken": "7 In–O and 2 Zn–O", "bonds_made": "7 In–O, 2 Ga–O and 1 Zn–O"}, "saddle": {"its_unstable_mode_moves_most": "O", "moving_O's_metals": "Zn at 1.95 Å (5 O), In at 2.07 Å (5 O), In at 2.09 Å (6 O), In at 2.39 Å (6 O)", "atoms_within_3.5_Å_of_the_moving_O_xyz": "O 0.00 0.00 0.00; Zn -0.47 0.77 1.73; In 1.01 -1.47 -1.06; In -0.34 1.58 -1.33; In -2.01 -1.25 -0.35; O 0.74 0.09 -2.56; O -2.10 -0.47 1.59; O -0.81 2.59 0.49; O -0.53 -2.75 -0.28; O 2.16 -0.08 1.95; O -2.18 0.45 -2.02; In 2.95 1.27 0.49; O 1.91 2.42 -1.15; O 2.55 -2.34 -0.02", "imaginary_wavenumber_cm⁻¹": 98}, "end": {"it_is": "an oxide ion", "its_anions": [{"atom": "O", "its_metals_(and_how_many_O_each_has)": "In at 2.04 Å (6 O), In at 2.05 Å (6 O), In at 2.53 Å (6 O)", "Bader_charge_e": -1.26}]}, "end_over_the_start_eV": {"r²SCAN": 0.43, "HSE06": 0.53, "DD-PBE0": 0.54, "HISS": 0.8, "HSE06, relaxed": 0.53}, "barrier_eV": {"r²SCAN": 0.78, "HSE06": 0.88, "DD-PBE0": 0.89, "HISS": 1.12, "HSE06, relaxed": 0.87}, "barrier's_range_across_methods": {"eV": 0.34, "percent_of_their_mean": 38}, "zero-point_change_eV": -0.08, "other_saddles_that_slow_it": [{"over_r²SCAN's_highest_eV": {"r²SCAN": -0.16, "HSE06": -0.24, "DD-PBE0": -0.23, "HISS": -0.23}, "imaginary_wavenumber_cm⁻¹": 104, "zero-point_change_eV": -0.06, "prefactor_THz": {"100 °C": 120.0, "250 °C": 93.0, "400 °C": 85.0}}], "rates": {"100 °C": {"prefactor_THz": 1500.0, "log10_of_the_rate_per_second": {"r²SCAN": 4.6, "HSE06": 3.3, "DD-PBE0": 3.1, "HISS": 0.0, "HSE06, relaxed": 3.4}, "range_in_decades": 4.6}, "250 °C": {"prefactor_THz": 1200.0, "log10_of_the_rate_per_second": {"r²SCAN": 7.4, "HSE06": 6.6, "DD-PBE0": 6.4, "HISS": 4.2, "HSE06, relaxed": 6.6}, "range_in_decades": 3.2}, "400 °C": {"prefactor_THz": 1100.0, "log10_of_the_rate_per_second": {"r²SCAN": 8.9, "HSE06": 8.4, "DD-PBE0": 8.3, "HISS": 6.5, "HSE06, relaxed": 8.4}, "range_in_decades": 2.4}}, "notes": ["Its prefactor is unusually large, as the modes are much softer at the saddle. The harmonic rate may be too high.", "Its rates count the other saddle given too, while the barrier and the prefactor beside them are those of r²SCAN's highest alone. A height over it is from single points at both saddles, as the search left them, with spin tested only at a narrow gap. Relaxed HSE06 takes HSE06's.", "Much of the cell rearranges on the way, so its barrier and prefactor may depend strongly on the cell's size."]}, {"hop": "the spare oxide ion moves on", "the_spare's_place_moves,_whichever_O_takes_it,_by_Å": 3.62, "saddles_on_the_way": 1, "film's_change": {"furthest_move": "O by 1.61 Å", "move_over_0.5_Å": "3 O", "bonds_broken": "1 In–O and 1 Ga–O", "bonds_made": "3 In–O"}, "saddle": {"its_unstable_mode_moves_most": "O", "moving_O's_metals": "Zn at 1.84 Å (5 O), In at 2.04 Å (6 O), In at 2.35 Å (6 O)", "atoms_within_3.5_Å_of_the_moving_O_xyz": "O 0.00 0.00 0.00; Zn -0.50 -1.28 -1.22; In 0.77 1.39 1.28; In -0.87 1.87 -1.11; O -1.57 1.60 0.97; Ga -0.02 -1.44 2.29; O -0.69 0.43 -2.63; O 2.68 0.58 0.66; O 1.47 -1.87 -1.61; O -2.60 -0.85 -0.89; O 1.42 -2.18 1.44; O 0.53 0.21 2.95; O 0.66 2.97 -0.12; In -2.94 -0.03 1.10; O -1.88 -1.55 2.16; In 3.12 -0.46 -1.12", "imaginary_wavenumber_cm⁻¹": 139}, "end": {"it_is": "an oxide ion", "its_anions": [{"atom": "O", "its_metals_(and_how_many_O_each_has)": "Zn at 1.92 Å (5 O), In at 2.07 Å (6 O), In at 2.20 Å (6 O), In at 2.45 Å (6 O)", "Bader_charge_e": -1.29}]}, "end_over_the_start_eV": {"r²SCAN": 0.68, "HSE06": 0.63, "DD-PBE0": 0.62, "HISS": 0.55, "HSE06, relaxed": 0.62}, "barrier_eV": {"r²SCAN": 0.86, "HSE06": 0.87, "DD-PBE0": 0.87, "HISS": 0.83, "HSE06, relaxed": 0.87}, "barrier's_range_across_methods": {"eV": 0.04, "percent_of_their_mean": 5}, "zero-point_change_eV": -0.01, "rates": {"100 °C": {"prefactor_THz": 30.0, "log10_of_the_rate_per_second": {"r²SCAN": 1.8, "HSE06": 1.7, "DD-PBE0": 1.7, "HISS": 2.2, "HSE06, relaxed": 1.7}, "range_in_decades": 0.6}, "250 °C": {"prefactor_THz": 32.0, "log10_of_the_rate_per_second": {"r²SCAN": 5.2, "HSE06": 5.1, "DD-PBE0": 5.1, "HISS": 5.5, "HSE06, relaxed": 5.1}, "range_in_decades": 0.4}, "400 °C": {"prefactor_THz": 34.0, "log10_of_the_rate_per_second": {"r²SCAN": 7.1, "HSE06": 7.0, "DD-PBE0": 7.0, "HISS": 7.3, "HSE06, relaxed": 7.0}, "range_in_decades": 0.3}}}], "barriers_of_the_other_hops_that_were_found,_in_r²SCAN_at_the_lower_cutoff_eV": [0.91, 0.92, 1.68], "notes": ["r²SCAN's search also met a minimum 0.37 eV under the start, with the defect 6.1 Å away and 22 of the atoms moved by over 0.5 Å. That may be a gain of the film's own.", "In r²SCAN, another charge's lowest form lies under the top of every hop that was found, so it may sooner change its charge. Doing so in place may take more."]}, {"charge": "0", "start": {"it_is": "a peroxide ion", "bonds": ["O–O at 1.523 Å"], "its_anions": [{"atom": "O", "its_metals_(and_how_many_O_each_has)": "Ga at 2.00 Å (5 O), In at 2.26 Å (5 O), Zn at 2.30 Å (5 O)", "Bader_charge_e": -0.72}, {"atom": "O", "its_metals_(and_how_many_O_each_has)": "Zn at 1.99 Å (5 O), Ga at 2.03 Å (5 O), In at 2.28 Å (6 O)", "Bader_charge_e": -0.74}]}, "other_charges'_lowest_forms,_with_electrons_at_the_conduction_edge": {"−1": {"away_Å": 1.2, "over_this_start,_with_that_move_but_no_barrier_eV": {"r²SCAN": -1.08, "HSE06": -1.13, "DD-PBE0": -1.46, "HISS": -1.67}}, "−2": {"away_Å": 1.6, "over_this_start,_with_that_move_but_no_barrier_eV": {"r²SCAN": -1.7, "HSE06": -2.07, "DD-PBE0": -2.75, "HISS": -3.14}}}, "search": "39 relaxations at neighbouring places, 20 NEBs and 22 saddles, some of which may be the same", "hops": [{"hop": "the O–O bond passes to another pair of O", "saddles_on_the_way": 2, "film's_change": {"furthest_move": "O by 1.62 Å", "move_over_0.5_Å": "6 O, 2 In and 1 Ga", "bonds_broken": "3 In–O and 1 Ga–O", "bonds_made": "4 In–O, 1 Ga–O and 1 Zn–O"}, "saddle": {"its_unstable_mode_moves_most": "O", "bonds": ["O–O at 1.992 Å"], "its_anions": [{"atom": "O", "its_metals_(and_how_many_O_each_has)": "Ga at 1.96 Å (5 O), Zn at 2.09 Å (6 O), In at 2.20 Å (6 O)", "Bader_charge_e": -0.8}, {"atom": "O", "its_metals_(and_how_many_O_each_has)": "Zn at 1.99 Å (5 O), Ga at 1.99 Å (5 O), In at 2.31 Å (6 O), In at 2.50 Å (6 O)", "Bader_charge_e": -1.02}], "moving_O's_metals": "Ga at 1.96 Å (5 O), Zn at 2.09 Å (6 O), In at 2.20 Å (6 O)", "atoms_within_3.5_Å_of_the_moving_O_xyz": "O 0.00 0.00 0.00; Ga -1.79 0.51 0.60; O -1.30 0.74 -1.31; Zn 1.86 0.96 -0.14; O 1.56 -0.47 1.40; In 0.04 -1.31 -1.77; O 1.81 -0.08 -1.83; O -1.68 -0.56 2.10; O -1.31 2.25 1.01; In 0.16 -1.62 2.28; O 1.24 2.58 -1.31; In -0.83 2.97 -0.89; O -0.59 -3.02 0.90; O -1.84 -2.23 -1.55; O 2.20 2.17 1.47", "imaginary_wavenumber_cm⁻¹": 183}, "end": {"it_is": "a peroxide ion", "bonds": ["O–O at 1.497 Å"], "its_anions": [{"atom": "O", "its_metals_(and_how_many_O_each_has)": "Zn at 2.01 Å (5 O), In at 2.44 Å (6 O), In at 2.58 Å (6 O)", "Bader_charge_e": -0.71}, {"atom": "O", "its_metals_(and_how_many_O_each_has)": "In at 2.04 Å (6 O), In at 2.17 Å (6 O)", "Bader_charge_e": -0.73}]}, "end_over_the_start_eV": {"r²SCAN": -0.01, "HSE06": -0.06, "DD-PBE0": -0.06, "HISS": 0.0}, "barrier_eV": {"r²SCAN": 0.88, "HSE06": 1.44, "DD-PBE0": 1.48, "HISS": 1.85}, "barrier's_range_across_methods": {"eV": 0.97, "percent_of_their_mean": 69}, "zero-point_change_eV": -0.07, "rates": {"100 °C": {"prefactor_THz": 44.0, "log10_of_the_rate_per_second": {"r²SCAN": 1.8, "HSE06": -5.8, "DD-PBE0": -6.4, "HISS": -11.4}, "range_in_decades": 13.2}, "250 °C": {"prefactor_THz": 32.0, "log10_of_the_rate_per_second": {"r²SCAN": 5.0, "HSE06": -0.4, "DD-PBE0": -0.8, "HISS": -4.4}, "range_in_decades": 9.4}, "400 °C": {"prefactor_THz": 28.0, "log10_of_the_rate_per_second": {"r²SCAN": 6.9, "HSE06": 2.7, "DD-PBE0": 2.3, "HISS": -0.4}, "range_in_decades": 7.3}}, "notes": ["At the saddle, in HSE06, DD-PBE0 and HISS, it's at least partly spin-polarised, though the structure was found without spin."]}], "barriers_of_the_other_hops_that_were_found,_in_r²SCAN_at_the_lower_cutoff_eV": [1.08, 1.19, 1.23, 1.25, 1.64, 1.64], "notes": ["While its hops were searched, it settled 0.06 eV under the first search's lowest form, in r²SCAN, and they start from there.", "In r²SCAN, HSE06, DD-PBE0 and HISS, another charge's lowest form lies under the top of every hop that was found, so it may sooner change its charge in a film that has free electrons. Doing so in place may take more.", "At the start, relaxing in HSE06 led to another structure, with a move of 0.8 Å, so that has no value."]}], "note_on_the_runs": "A run of rough relaxations has up to four, with the time of all and the steps of the longest.", "run_times": ["rough r²SCAN relaxations of a search, in our DFT code, 21 runs (175 atoms): 344 to 3,470 s each on 4 vCPUs (AMD EPYC, Intel Xeon).", "rough r²SCAN bands, with their saddles and descents, in our DFT code, 34 runs (175 atoms): 307 to 6,249 s each on 4 vCPUs (AMD EPYC, Intel Xeon).", "r²SCAN saddle search and single point, in our DFT code, 3 runs (175 atoms): 296 to 611 s each on 8 vCPUs (AMD EPYC, Intel Xeon).", "single points in HSE06, DD-PBE0, HISS, with the search for lower states, in our DFT code, 3 runs (175 atoms): 700 to 1,271 s each on 16 vCPUs (AMD EPYC, Intel Xeon).", "HSE06 saddle search and single point, in our DFT code, 2 runs (175 atoms): 754 to 915 s each on 16 vCPUs (AMD EPYC).", "r²SCAN relaxation and single point, in our DFT code, 3 runs (175 atoms): 426 to 664 s each on 8 vCPUs (AMD EPYC, Intel Xeon).", "HSE06 relaxation and single point, in our DFT code, 2 runs (175 atoms): 24 to 41 s each on one H100.", "the whole cell's rough r²SCAN force constants, by finite differences, in our DFT code, 5 runs (175 atoms): 21,554 to 52,488 s each on 4 vCPUs (AMD EPYC, Intel Xeon).", "single points in HSE06, DD-PBE0, HISS, with the search for lower states, in our DFT code, 2 runs (175 atoms): 48 to 49 s each on one H100.", "HSE06 saddle search and single point, in our DFT code (175 atoms): 29 s on one H100.", "HSE06 relaxation and single point, in our DFT code (175 atoms): 769 s on 16 vCPUs (Intel Xeon).", "single points in HSE06, DD-PBE0, HISS, with the search for lower states, in our DFT code (175 atoms): 4,641 s on 32 vCPUs (AMD EPYC).", "the whole cell's rough r²SCAN force constants, by finite differences, in our DFT code (175 atoms): 214 s on one H100.", "single points in r²SCAN, HSE06, DD-PBE0, HISS, with the search for lower states, in our DFT code, 2 runs (175 atoms): 45 to 49 s each on one H100."]}